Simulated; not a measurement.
{"formula": "NaCu2AcF8", "space_group": "I422", "property": "effective masses", "method": {"name": "r²SCAN without spin–orbit coupling or phonons, as the bare bands' conductivity masses, averaged over each edge's carriers at 300 K", "program": "The DFT code and BoltzTraP2 26.3.1"}, "notes": ["A carrier's mass is the harmonic mean over directions.", "The distance to the next band is the least at one k-point, among the states within 0.1 eV of the edge.", "The moments are held in their order, which a real crystal may have lost at 300 K. Another order, even of nearly the same energy, can halve or double a heavy mass.", "Values are capped at 50 mₑ. A heavier mass is only rough, and the interpolation's noise can make it far too light.", "The remaining notes are on the crystal's structure and ground state.", "r²SCAN can choose the wrong magnetic order, or give one to a crystal that really has none."], "caution": "Some of these results are doubtful; see the notes after them.", "values": {"electron_mass_mₑ": "over 50", "electron_masses_by_direction_mₑ": {"in the ab plane": 45, "along c": "over 50"}, "electron_density_of_states_mass_mₑ": 27, "effective_density_of_conduction_states_at_300_K_per_cm3": 3.5e+21, "distance_to_the_next_conduction_band_of_its_spin_eV": 0.0, "hole_mass_mₑ": "over 50", "hole_masses_by_direction_mₑ": {"in the ab plane": 43, "along c": "over 50"}, "hole_density_of_states_mass_mₑ": 21, "effective_density_of_valence_states_at_300_K_per_cm3": 2.4e+21, "distance_to_the_next_valence_band_of_its_spin_eV": 0.0}, "structure": {"cell": {"a": 5.593, "c": 10.676}, "sites": [["Na", "2a", 0, 0, 0], ["Cu", "4d", 0, 0.5, 0.25], ["Ac", "2b", 0, 0, 0.5], ["F", "16k", 0.1675, 0.325, 0.8733]], "relaxed_in": "r²SCAN", "starting_structure": "a guess, made by putting other elements into another crystal's structure, and relaxing or resizing it with learned potentials"}, "ground_state": {"method": "r²SCAN", "program": "dft", "energy_above_hull_meV_per_atom": 32, "magnetic_order": "antiferromagnetic"}, "notes_on_the_results": {"notes": ["Electrons: 45.4 mₑ in the ab plane and 380 along c, with a harmonic mean of 64. Their density-of-states mass, with all bands and valleys, is 26.8 mₑ. Two bands of one spin meet at the edge, to within 5 meV.", "Holes: 42.8 mₑ in the ab plane and 2400 along c, with a harmonic mean of 64. Their density-of-states mass, with all bands and valleys, is 20.9 mₑ. At the edge's own wavevector, the next band of its spin lies 0.08 eV lower. Among the states within 0.1 eV of the edge, that vertical distance falls to zero.", "The gap of these bands, 2.47 eV, is well under HSE06's, 5.50, but HSE06 can overstate the gaps of such compounds, so either may be the nearer.", "The magnetic cell is twice as large as the crystal's primitive cell. That folds the bands, so the next band can be the same one, brought from another wavevector.", "The remaining notes are on the crystal's structure and ground state.", "Without a U, the gap in r²SCAN of a compound with moments on an open d shell can be several times too narrow."], "on_the_method": {"known_error": "We have no test on magnets or on bands as narrow as its electrons' and holes', whose masses depend strongly on the functional, and whose real carriers often hop as small polarons."}}, "run_times": {"this_property": ["r²SCAN single point with band energies, 5 runs (24 atoms, 128 k-points, spin-polarised): from 51 s (bands at 1 k-point) to 6.5 min (bands at 320 k-points) on 16 vCPUs (Intel Xeon), summing to 15 min.", "BoltzTraP2, band interpolation and Boltzmann transport (24 atoms, 20 bands, 30 irreducible k-points): 8 s on 4 vCPUs (AMD EPYC).", "Together these used 4.1 vCPU-hours."]}}